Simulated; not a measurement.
{"reaction": "Cu(dmap)2 + BH3 → CuH(dmap) + BH2OCH(CH2N(CH3)2)(CH3)", "what": "Exchange of ligands in the gas: dmap on Cu changes places with H on the B of BH3.", "abbreviations": {"dmap": "1-dimethylamino-2-propoxide, C5H12NO"}, "about": "One reaction of two uncharged molecules in the gas. The first is a precursor for atomic layer or chemical vapour deposition, a fragment of one or the product of its earlier exchanges, and the other a co-reactant, etchant, by-product or radical that it may meet. Such reactions run where doses overlap, and are only analogues of those on a surface. The reaction was listed by rule, so the same pair may react faster in another way, and its molecules may never have been made. Each is taken as a monomer, though some, such as BH3 and many of Al's, dimerise. Formulas show which atoms are joined, and no multiple bonds.", "method": {"program": "PySCF 2.15.1, in Gaussian basis sets with density fitting. Elements beyond Kr have scalar-relativistic core potentials, and lighter ones no relativity.", "search": "The learned potential OrbMol-v2 searched each molecule's shapes, conformers and spins. It sought the path from random guesses with the bonds half made, and by drawing the free molecules together, and followed each saddle down on both sides. Isomers of one complex are taken to interconvert freely.", "structures": "The lowest few forms of each molecule and the lowest path's saddles were relaxed in ωB97X-D3(BJ), in def2-TZVP with def2-SVP on C and H. So were that path's intermediates, and the reactants' complex and the deepest one where the potential binds them by over 34 kJ/mol, in one whole spin. That functional also gave the harmonic vibrations (by finite differences), the dipoles, the Mayer bond orders and the Hirshfeld charges, whose free atoms are spherical, spin-restricted Hartree–Fock ones.", "energies": "Single points on those structures in def2-TZVPD, with no counterpoise correction. ωB97M-V is the main method, and each molecule has the spin that is lowest in it. Open shells are unrestricted, and so is a singlet saddle, pair's complex or molecule with a partly filled d shell, where ωB97X-D3(BJ) finds that lower. Those states were tested for stability only in that functional, from which the others start. The d⁰ molecules of Cr, Ru and Os were tested too, unless a doubt says otherwise, but are taken as open shells only where all four functionals prefer that by 8 kJ/mol or more, since exact exchange favours it. Other singlet molecules are restricted and untested. r²SCAN has no exact exchange, and usually puts barriers too low. Spin–orbit coupling is left out, but for the levels of free O, OH and halogen atoms, which are from separate first-order PBE0 runs in our DFT code.", "thermal_terms": "Ideal gases at 1 bar, of rigid rotors with unscaled harmonic vibrations, each in one conformer. The entropy of modes under about 100 cm⁻¹ is damped by Grimme's formula. All the methods share these terms.", "rates": "Transition-state theory from the free reactants over each saddle, with Eckart's tunnelling. That is in series with their meeting, as hard spheres 5 Å across, and with the products' parting, by detailed balance with such a meeting (or for a single product, with its falling apart at kT/h). They're forward rates, in the limit of high pressure, with any complex in a steady state. An error of 10 kJ/mol changes one eightfold at 300 °C. The shared entropies' error can be tenfold too, and isn't in the spread."}, "known_errors": ["Against measurements on small molecules, ωB97M-V missed three of our five marks. Its reaction enthalpies are off by 7 kJ/mol on average (8%) in 27 cases with no transition metal, which passed, and by 20 (24%) in 14 with one, which missed. Its 16 rates of abstraction are off threefold on average, which passed. Its 12 other rates are off twentyfold, and their changes between like cases by 106%, which missed. The worst are its only two of transition metals: Ti(NMe2)4 with NH3 is ten million times too slow, for no known reason, and Fe(CO)4 with H2, which changes spin, 20,000 times too fast. Its 20 activation energies are off by 7 kJ/mol (42%), which missed. In that order CCSD(T), which lacks that Ti case, is off by 6%, 16%, elevenfold, eightfold and 21%. Four more cases have no calculated rate. Nearly all the rates are of silanes and germanes, and none is of Mo, W, Ru, Rh or Ir, nor of an exchange between centres, a silylation, an addition to an oxo or a transfer of O.", "In 47 random cases with a rate, most of them small, a separate search from other random starts gave one over ten times higher in 1 (2%), by 300,000 times, and over ten times lower in 2.", "DFT refines only the potential's lowest saddle for a stage, unless that fails. "], "molecules": {"Cu(dmap)2": {"spin": "doublet", "reacting_bonds": ["Cu–O 1.88 Å, order 0.75; summed over that group's 2 donor atoms, 1.17"], "charges_e": ["Cu +0.57"], "dipole_D": 0.18, "symmetry_number": 2}, "BH3": {"spin": "singlet", "reacting_bonds": ["B–H 1.20 Å, order 0.98"], "charges_e": ["B +0.18"], "dipole_D": 0.0, "symmetry_number": 6}, "CuH(dmap)": {"spin": "doublet", "reacting_bonds": ["Cu–H 1.52 Å, order 0.94"], "charges_e": ["Cu +0.47"], "dipole_D": 4.64, "symmetry_number": 1}, "BH2OCH(CH2N(CH3)2)(CH3)": {"spin": "singlet", "reacting_bonds": ["B–O 1.45 Å, order 0.98; summed over that group's 2 donor atoms, 1.68"], "charges_e": ["B +0.02"], "dipole_D": 5.29, "symmetry_number": 1}}, "reaction_enthalpy_at_298_K_kJ_mol": {"ωB97M-V": -53.2, "PW6B95-D3(BJ)": -55.8, "PBE0-D3(BJ)": -60.9, "r²SCAN-D4": -50.9, "range": "10.0 kJ/mol, 18% of their mean size", "signs": "agree"}, "of_which_zero_point_kJ_mol": 12.8, "reaction_entropy_at_298_K_J_mol_K": 34.7, "ωB97M-V_reaction_free_energy_at_1_bar_kJ_mol": {"100 °C": -66.7, "200 °C": -70.6, "300 °C": -74.5, "400 °C": -78.3}, "paths": [{"whole_spin": "doublet", "tries": 208, "path": "The lowest found. A lower one may exist.", "stages": [{"saddle_between": "the reactants' complex and an intermediate with both the old and the new bonds, by descents on the potential, whose saddle is like this one", "imaginary_mode_cm-1": "109i", "enthalpy_over_the_free_reactants_at_298_K_kJ_mol": {"ωB97M-V": -138.3, "PW6B95-D3(BJ)": -145.0, "PBE0-D3(BJ)": -147.1, "r²SCAN-D4": -140.3, "range": "8.8 kJ/mol, 6% of their mean size", "signs": "agree"}, "of_which_zero_point_kJ_mol": 19.5, "entropy_at_298_K_J_mol_K": -173.7, "parting": ["Cu–N 2.08 Å, order 0.43; summed over that group's 2 donor atoms, 0.68", "B–H 1.29 Å, order 0.74"], "forming": ["Cu–H 1.86 Å, order 0.28", "B–O 1.52 Å, order 0.73"], "other_bonds_between_the_two": ["Cu–B 2.46 Å, order 0.18"], "charge_on_the_first_reactants_atoms_e": 0.4, "spin_on_them": 0.98, "structure_Å": "Cu 0.00 0.00 0.00; C -0.42 -0.65 -4.03; H 0.31 -0.90 -4.81; H -0.81 0.37 -4.22; H -1.27 -1.35 -4.11; C 0.18 -0.73 -2.63; H 0.56 -1.77 -2.49; O -0.77 -0.42 -1.66; C 1.35 0.24 -2.47; H 0.99 1.24 -2.75; H 2.21 -0.01 -3.12; N 1.77 0.29 -1.05; C 2.62 -0.85 -0.70; H 2.85 -0.81 0.37; H 2.10 -1.79 -0.90; H 3.56 -0.83 -1.29; C 2.49 1.55 -0.80; H 1.81 2.40 -0.97; H 2.83 1.58 0.23; H 3.35 1.64 -1.49; C 0.15 -1.42 4.12; H 0.15 -0.42 4.58; H 1.15 -1.87 4.27; H -0.59 -2.05 4.64; C -0.15 -1.34 2.63; H -0.14 -2.37 2.22; O 0.84 -0.62 1.92; C -1.53 -0.73 2.37; H -1.55 0.28 2.80; H -2.33 -1.32 2.84; N -1.77 -0.61 0.91; C -2.19 -1.90 0.35; H -1.42 -2.66 0.54; H -3.14 -2.23 0.81; H -2.30 -1.79 -0.74; C -2.78 0.42 0.61; H -3.76 0.15 1.06; H -2.45 1.38 1.02; H -2.88 0.50 -0.48; B 0.90 0.88 2.12; H 2.06 1.24 2.05; H 0.36 1.27 3.13; H 0.25 1.44 1.15"}, {"saddle_between": "an intermediate with both the old and the new bonds and the products' complex, by descents on the potential, whose saddle is like this one", "imaginary_mode_cm-1": "438i", "enthalpy_over_the_free_reactants_at_298_K_kJ_mol": {"ωB97M-V": -63.3, "PW6B95-D3(BJ)": -66.2, "PBE0-D3(BJ)": -72.3, "r²SCAN-D4": -68.4, "range": "9.0 kJ/mol, 13% of their mean size", "signs": "agree"}, "of_which_zero_point_kJ_mol": 9.3, "entropy_at_298_K_J_mol_K": -144.5, "parting": ["Cu–O 2.07 Å, order 0.31", "B–H 1.85 Å, order 0.26"], "forming": ["Cu–H 1.57 Å, order 0.71", "B–O 1.46 Å, order 0.84; summed over that group's 2 donor atoms, 1.01"], "other_bonds_between_the_two": ["Cu–B 2.47 Å, order 0.19"], "charge_on_the_first_reactants_atoms_e": 0.3, "spin_on_them": 0.87, "structure_Å": "Cu 0.00 0.00 0.00; C 3.41 2.01 -0.91; H 3.32 2.50 0.07; H 4.25 1.29 -0.85; H 3.66 2.77 -1.67; C 2.12 1.26 -1.25; H 2.27 0.79 -2.25; O 1.83 0.30 -0.29; C 0.95 2.25 -1.36; H 1.04 2.92 -2.23; H 0.94 2.86 -0.45; N -0.32 1.50 -1.40; C -0.53 0.83 -2.69; H -1.46 0.24 -2.64; H -0.62 1.57 -3.51; H 0.31 0.16 -2.90; C -1.46 2.37 -1.08; H -1.56 3.18 -1.82; H -1.33 2.80 -0.08; H -2.38 1.77 -1.07; C 2.49 -2.09 1.58; H 3.34 -2.16 2.28; H 2.31 -3.09 1.15; H 2.75 -1.40 0.77; C 1.26 -1.60 2.30; H 1.44 -0.59 2.71; O 0.16 -1.52 1.38; C 0.79 -2.55 3.40; H 0.72 -3.56 2.96; H 1.53 -2.59 4.23; N -0.53 -2.14 3.85; C -1.44 -3.24 4.14; H -2.44 -2.84 4.36; H -1.51 -3.89 3.26; H -1.10 -3.84 5.01; C -0.48 -1.17 4.94; H 0.19 -0.34 4.68; H -1.49 -0.75 5.10; H -0.13 -1.63 5.89; B -1.11 -1.06 1.94; H -1.12 -0.03 2.57; H -1.51 -0.23 0.34; H -2.10 -1.72 1.77"}], "lowest_complexes_found": [{"what": "the reactants' complex", "enthalpy_over_the_free_reactants_at_298_K_kJ_mol": {"ωB97M-V": -153.5, "PW6B95-D3(BJ)": -158.7, "PBE0-D3(BJ)": -158.6, "r²SCAN-D4": -152.2, "range": "6.5 kJ/mol, 4% of their mean size", "signs": "agree"}, "entropy_at_298_K_J_mol_K": -162.2, "parting": ["Cu–O 1.98 Å, order 0.46; summed over that group's 2 donor atoms, 0.90", "B–H 1.25 Å, order 0.92"], "forming": ["Cu–H 2.28 Å, order 0.09", "B–O 1.56 Å, order 0.60"], "charge_on_the_first_reactants_atoms_e": 0.42, "spin_on_them": 1.0}, {"what": "an intermediate with both the old and the new bonds", "enthalpy_over_the_free_reactants_at_298_K_kJ_mol": {"ωB97M-V": -142.0, "PW6B95-D3(BJ)": -150.5, "PBE0-D3(BJ)": -152.6, "r²SCAN-D4": -147.8, "range": "10.6 kJ/mol, 7% of their mean size", "signs": "agree"}, "entropy_at_298_K_J_mol_K": -162.6, "parting": ["Cu–N 2.11 Å, order 0.39; summed over that group's 2 donor atoms, 0.52", "B–H 1.34 Å, order 0.59"], "forming": ["Cu–H 1.70 Å, order 0.42", "B–O 1.48 Å, order 0.88"], "other_bonds_between_the_two": ["Cu–B 2.41 Å, order 0.23"], "charge_on_the_first_reactants_atoms_e": 0.36, "spin_on_them": 0.93}]}], "rates": {"°C": [100, 200, 300, 400], "log10_rate_constant_cm3_per_molecule_and_s": {"ωB97M-V": [-9.2, -9.2, -9.2, -9.3], "PW6B95-D3(BJ)": [-9.2, -9.2, -9.1, -9.2], "PBE0-D3(BJ)": [-9.2, -9.2, -9.1, -9.1], "r²SCAN-D4": [-9.2, -9.2, -9.1, -9.2], "range": [0.0, 0.0, 0.1, 0.2]}, "ωB97M-V_log10_chance_per_collision": [0.0, 0.0, 0.0, -0.2], "ωB97M-V_limited_at_300_°C_by": "the reactants' meeting, so this is only a ceiling, and the need to line up can make the real rate far lower", "ωB97M-V_tunnelling_factor_at_the_highest_saddle": [1.0, 1.0, 1.0, 1.0]}, "doubts": ["Some of these results are doubtful; see the notes after them."], "notes_on_the_results": {"doubts": ["Its highest saddle lies below the free reactants in electronic energy, where transition-state theory overstates the rate. No barrier was sought on the way into the complex before it."]}, "run_times": ["search over shapes, conformers and spins, with the learned potential OrbMol-v2 (39 atoms): 197 s on 16 vCPUs (AMD EPYC).", "ωB97X-D3(BJ) relaxations and vibrations, and single points in four functionals, in PySCF (39 atoms): 6,426 s on 32 vCPUs (AMD EPYC).", "search over shapes, conformers and spins, with the learned potential OrbMol-v2, 3 runs (4 to 22 atoms): 12 to 127 s each on 4 vCPUs (AMD EPYC).", "ωB97X-D3(BJ) relaxations and vibrations, and single points in four functionals, in PySCF (4 atoms): 14 s on 4 vCPUs (AMD EPYC).", "ωB97X-D3(BJ) relaxations and vibrations, and single points in four functionals, in PySCF, 2 runs (21 to 22 atoms): 895 to 2,581 s each on 8 vCPUs (AMD EPYC).", "search for a reaction's path, with the learned potential OrbMol-v2 (43 atoms): 3,308 s on 16 vCPUs (AMD EPYC).", "ωB97X-D3(BJ) saddle search and vibrations, and single points in four functionals, in PySCF, 2 runs (43 atoms): 15,462 to 15,947 s each on 32 vCPUs (AMD EPYC, Intel Xeon).", "ωB97X-D3(BJ) relaxation of a complex, its vibrations, and single points in four functionals, in PySCF, 2 runs (43 atoms): 11,315 to 12,763 s each on 32 vCPUs (AMD EPYC, Intel Xeon).", "search for a reaction's path, with the learned potential OrbMol-v2 (43 atoms): 1,842 s on 32 vCPUs (Intel Xeon)."]}